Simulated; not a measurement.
{"material": "P-4m2 AlGaAs₂(001) [zincblende (100)] on C2/m Al₂O₃(100)", "family": "junctions of semiconductors and insulators", "design": {"substrate": "Al2O3 C2/m", "film": "AlGaAs2", "fit": 1}, "method": "One abrupt interface between two stoichiometric slabs in vacuum, at 0 K, with the film strained to the substrate. Indices are on the axes of each space group's standard setting. Each crystal was relaxed beforehand in r²SCAN+rVV10 in VASP. The learned potential PET-MAD ranked its faces and endings, and with D3 chose the arrangement, and but for magnetic metals and some other magnets set the film's thinning and inner displacements and each slab's far face, which DFT holds as they are. r²SCAN+rVV10 in our DFT code (PAW, 480 eV, dipole correction) relaxed up to 6 Å on each side of the interface, and the same atoms of each slab alone, for up to three pairs of endings. The values are those of the pair with the highest work of separation less the cost of its two cuts, which is the potential's less what the bare slabs gain in DFT. Band edges are those of the unstrained bulk crystals in HSE06, plus any spin–orbit shift from r²SCAN in VASP, lined up by the atoms' potentials in each slab's middle, and followed to the interface along any field there.", "check_against_measurements": {"summary": "The valence offsets were compared with published measurements on 103 pairs, whatever face was measured, and the conduction offsets on 40, many of them derived from measured gaps. They were 0.91 and 0.93 eV off (root mean square). Half of the valence offsets were within 0.38 eV, but 19 missed by over 1 eV, and the worst by 3.9 eV. Sorted afterwards, those with a face that is said to be made neutral by a partly filled plane, or with a warning of a field, did no better than predicting no change, and those with a gap of over 6 eV were about 1.2 eV off. The work and the dipole are unchecked. About a fifth of the library was added after this comparison: most of its magnets, ordered alloys and semimetals, every crystal of over 24 atoms, and those with Pr, Nd or a noble gas.", "properties": {"valence offset": {"bar": "missed, with a mean error in a change of 0.92 eV, against a bar of 0.35 and 1.76 for predicting no change", "least_change_taken_as_resolved": "0.95 eV"}, "conduction offset": {"bar": "missed, with a mean error in a change of 0.70 eV, against a bar of 0.35 and 1.42 for predicting no change", "least_change_taken_as_resolved": "0.95 eV"}}}, "warnings": ["Under this face, AlGaAs₂'s ordered cell has planes with unlike shares of Ga and Al, where a random alloy's are alike. So its bare levels and the values belong to this ordering and ending, and needn't be the alloy's.", "AlGaAs₂ is a small ordered cell, which stands for a crystal whose mixed atoms are usually disordered. Its gap and band edges may differ from a random one's by a few tenths of an eV.", "Nothing tests how far the two crystals would react in time, or whether this interface could be grown. Other faces, endings or oxygen contents can give very different values."], "caution": "Some of these results are doubtful; see the notes after them.", "substrate": {"formula": "Al2O3", "space_group": "C2/m", "lattice_lengths_A": [11.754, 2.903, 5.61], "face": "(100)", "cells_in_the_ending": 1, "outer_planes_before_relaxing": "AlO₂, Al at 0.9 Å, O₂ at 2.0 Å", "on_the_relaxed_bare_face": "each element's outermost atom lies at a depth of 0.0 Å for O and 0.3 Å for Al", "hse06_gap_eV": 6.64, "r2scan_rvv10_gap_without_spin_orbit_coupling_eV": 5.57, "spin_orbit_coupling_included": false, "bare_ionisation_energy_eV": 7.94, "bare_electron_affinity_eV": 1.3}, "film": {"formula": "AlGaAs2", "space_group": "P-4m2", "lattice_lengths_A": [3.996, 3.996, 5.672], "face": "(001)", "cells_in_the_ending": 2, "outer_planes_before_relaxing": "Ga, As₂ at 1.4 Å, Al₂ at 2.8 Å", "on_the_relaxed_bare_face": "each element's outermost atom lies at a depth of 0.0 Å for Ga, 0.1 Å for As and 1.6 Å for Al", "note": "The lattice lengths are the unstrained crystal's, and the bare levels the strained film's.", "hse06_gap_eV": 1.75, "r2scan_rvv10_gap_without_spin_orbit_coupling_eV": 1.46, "spin_orbit_coupling_included": true, "bare_ionisation_energy_eV": 5.26, "bare_electron_affinity_eV": 3.51}, "fit": "2 cells of AlGaAs₂(001) on 2 of Al₂O₃(100), with [110] along [001], in 32.6 Å² and 112 atoms; the film is strained by +2.7% and −0.7% in the plane and −0.9% along its normal", "values": {"valence_offset_eV": 3.56, "conduction_offset_eV": -1.33, "work_of_separation_J_per_m2": 0.5, "shortest_distance_across_A": 2.13, "interface_dipole_eV": 0.88, "alignment": "straddling (type I), with the lower conduction edge in AlGaAs₂ and the higher valence edge in AlGaAs₂"}, "standard_errors": {}, "definitions": {"valence_offset_eV": "The film's valence edge less the substrate's.", "conduction_offset_eV": "The film's conduction edge less the substrate's.", "work_of_separation_J_per_m2": "The energy to part the interface into two relaxed slabs, with the film still strained.", "shortest_distance_across_A": "The shortest distance between an atom of the substrate and one of the film.", "interface_dipole_eV": "How far joining raises the film's levels against the substrate's, from where a common vacuum level puts them."}, "search": ["the learned potential PET-MAD, with D3's dispersion, relaxed 32 placings, and has a work of separation of 0.49 J/m² for this one", "Al₂O₃ ends, before relaxing and in one cell of its face, in AlO₂, Al at 0.9 Å, O₂ at 2.0 Å", "AlGaAs₂(001) is made neutral by a partly filled outer plane, and ends, before relaxing and in 2 cells of its face, in Ga, As₂ at 1.4 Å, Al₂ at 2.8 Å", "AlGaAs₂'s indices are on its ordered cell's axes, and its (001) is the (100) face of its parent zincblende"], "other_endings": [], "bonding": "shortest distance across 2.13 Å (Ga–O, the film's atom first); contacts within 1.17 times their covalent radii and 0.7 Å of both atoms' shortest: Ga–O 3.1 per nm² at 2.13 Å", "structure": {"cell_A": [[0.0, 5.61, 0.0], [-5.806, 0.0, 0.0], [0.0, 0.0, 57.6]], "symbols": "O O Al Al O O Al Al O O O O Al Al O O Al Al O O O O Al Al O O Al Al O O O O Al Al O O Al Al O O O O Al Al O O Al Al O O O O Al Al O O Al Al O O O O Al Al O O Al Al O O O O Al Al O O Al Al O O Ga As As Al Al As As Ga Ga As As Al Al As As Ga Ga As As Al Al As As Ga Ga As As Al Al As As Ga", "substrate_atoms": 80, "positions_from_the_learned_potential_A": [[-1.45, 1.14, 7.03], [-1.45, 4.31, 7.06], [-2.9, 5.53, 7.29], [-1.45, 2.72, 7.87], [-2.9, 2.7, 8.88], [-2.9, 5.56, 9.11], [-1.45, 5.52, 10.08], [-2.9, 2.8, 10.77], [-1.45, 3.97, 10.86], [-1.45, 1.45, 10.96], [-2.9, 2.64, 12.71], [-0.0, 0.11, 12.84], [-1.45, 1.28, 12.88], [-2.9, 4.16, 13.65], [-1.45, 4.11, 14.63], [-1.45, 1.41, 14.74], [-2.9, 1.36, 15.72], [-1.45, 4.23, 16.49], [-2.9, 5.41, 16.53], [-0.0, 2.88, 16.66], [-1.45, 4.06, 18.41], [-1.45, 1.53, 18.54], [-2.9, 2.71, 18.58], [-1.45, 5.59, 19.35], [-2.9, 5.54, 20.33], [-2.9, 2.83, 20.44], [-1.45, 2.78, 21.42], [-2.9, 0.05, 22.19], [-1.45, 1.23, 22.23], [-1.45, 4.31, 22.36], [-2.91, 5.48, 24.11], [-5.8, 2.97, 24.26], [-1.45, 4.14, 24.28], [-2.92, 1.41, 25.01], [-1.46, 1.36, 25.97], [-1.46, 4.26, 26.17], [-0.0, 4.27, 27.16], [-1.41, 1.46, 27.75], [-0.02, 2.68, 27.93], [-0.03, 0.21, 28.01], [-4.35, 1.14, 7.03], [-4.35, 4.31, 7.06], [-5.81, 5.53, 7.29], [-4.35, 2.72, 7.87], [-5.81, 2.7, 8.88], [-5.8, 5.56, 9.11], [-4.35, 5.52, 10.08], [-5.8, 2.8, 10.77], [-4.35, 3.97, 10.86], [-4.35, 1.45, 10.96], [-5.81, 2.64, 12.71], [-2.9, 0.11, 12.84], [-4.35, 1.28, 12.88], [0.0, 4.16, 13.65], [-4.35, 4.11, 14.63], [-4.35, 1.41, 14.74], [0.0, 1.36, 15.72], [-4.35, 4.23, 16.49], [0.0, 5.41, 16.53], [-2.9, 2.88, 16.66], [-4.35, 4.06, 18.41], [-4.35, 1.53, 18.54], [0.0, 2.71, 18.58], [-4.35, 5.59, 19.35], [0.0, 5.54, 20.33], [0.0, 2.83, 20.44], [-4.35, 2.78, 21.42], [0.0, 0.05, 22.19], [-4.35, 1.23, 22.23], [-4.35, 4.31, 22.36], [-5.8, 5.49, 24.13], [-2.91, 2.97, 24.24], [-4.35, 4.15, 24.29], [-5.78, 1.41, 25.04], [-4.34, 1.36, 26.04], [-4.34, 4.27, 26.19], [-2.89, 4.17, 27.16], [-4.41, 1.46, 27.92], [-2.89, 2.59, 27.98], [-2.86, 0.09, 28.17], [-5.79, 2.65, 50.57], [-1.62, 1.05, 50.52], [-4.16, 4.25, 50.53], [-2.89, 2.65, 49.05], [-5.79, 5.45, 49.04], [-1.44, 4.04, 47.63], [-4.34, 1.25, 47.63], [-5.79, 2.65, 46.22], [-2.89, 5.45, 46.22], [-1.44, 1.24, 44.82], [-4.34, 4.05, 44.82], [-2.89, 2.65, 43.41], [-5.79, 5.45, 43.41], [-1.44, 4.05, 42.01], [-4.34, 1.24, 42.01], [-5.79, 2.65, 40.6], [-2.89, 5.45, 40.6], [-1.44, 1.24, 39.2], [-4.34, 4.05, 39.2], [-2.89, 2.65, 37.79], [-5.79, 5.45, 37.79], [-1.44, 4.05, 36.39], [-4.34, 1.24, 36.39], [-5.79, 2.65, 34.96], [-2.89, 5.45, 34.98], [-1.44, 1.24, 33.58], [-4.34, 4.07, 33.58], [-2.88, 2.66, 32.18], [-5.81, 5.45, 32.15], [-1.22, 3.8, 30.77], [-4.47, 1.41, 30.73], [-2.85, 5.39, 30.22]], "relaxed_positions_A": [[-1.45, 1.14, 7.03], [-1.45, 4.31, 7.06], [-2.9, 5.53, 7.29], [-1.45, 2.72, 7.87], [-2.9, 2.7, 8.88], [-2.9, 5.56, 9.11], [-1.45, 5.52, 10.08], [-2.9, 2.8, 10.77], [-1.45, 3.97, 10.86], [-1.45, 1.45, 10.96], [-2.9, 2.64, 12.71], [0.0, 0.11, 12.84], [-1.45, 1.28, 12.88], [-2.9, 4.16, 13.65], [-1.45, 4.11, 14.63], [-1.45, 1.41, 14.74], [-2.9, 1.36, 15.72], [-1.45, 4.23, 16.49], [-2.9, 5.41, 16.53], [0.0, 2.88, 16.66], [-1.45, 4.06, 18.41], [-1.45, 1.53, 18.54], [-2.9, 2.71, 18.58], [-1.45, 5.59, 19.35], [-2.9, 5.54, 20.33], [-2.9, 2.83, 20.44], [-1.45, 2.78, 21.42], [-2.9, 0.05, 22.19], [-1.45, 1.23, 22.23], [-1.45, 4.31, 22.36], [-2.91, 5.49, 24.11], [-5.8, 2.97, 24.25], [-1.45, 4.14, 24.3], [-2.92, 1.41, 25.02], [-1.46, 1.36, 25.97], [-1.46, 4.26, 26.16], [-0.01, 4.26, 27.17], [-1.42, 1.45, 27.77], [-0.02, 2.67, 27.93], [-0.03, 0.21, 28.02], [-4.35, 1.14, 7.03], [-4.35, 4.31, 7.06], [-5.81, 5.53, 7.29], [-4.35, 2.72, 7.87], [-5.81, 2.7, 8.88], [-5.8, 5.56, 9.11], [-4.35, 5.52, 10.08], [-5.8, 2.8, 10.77], [-4.35, 3.97, 10.86], [-4.35, 1.45, 10.96], [-5.81, 2.64, 12.71], [-2.9, 0.11, 12.84], [-4.35, 1.28, 12.88], [0.0, 4.16, 13.65], [-4.35, 4.11, 14.63], [-4.35, 1.41, 14.74], [0.0, 1.36, 15.72], [-4.35, 4.23, 16.49], [0.0, 5.41, 16.53], [-2.9, 2.88, 16.66], [-4.35, 4.06, 18.41], [-4.35, 1.53, 18.54], [0.0, 2.71, 18.58], [-4.35, 5.59, 19.35], [0.0, 5.54, 20.33], [0.0, 2.83, 20.44], [-4.35, 2.78, 21.42], [0.0, 0.05, 22.19], [-4.35, 1.23, 22.23], [-4.35, 4.31, 22.36], [-5.8, 5.49, 24.12], [-2.91, 2.97, 24.24], [-4.35, 4.14, 24.31], [-5.79, 1.41, 25.05], [-4.34, 1.36, 26.04], [-4.34, 4.26, 26.19], [-2.89, 4.18, 27.17], [-4.4, 1.45, 27.94], [-2.89, 2.6, 27.98], [-2.87, 0.1, 28.16], [-5.79, 2.64, 50.62], [-1.62, 1.05, 50.57], [-4.16, 4.24, 50.58], [-2.89, 2.65, 49.1], [-5.79, 5.45, 49.09], [-1.44, 4.04, 47.68], [-4.34, 1.25, 47.68], [-5.79, 2.64, 46.28], [-2.89, 5.45, 46.28], [-1.44, 1.24, 44.87], [-4.34, 4.05, 44.87], [-2.89, 2.64, 43.46], [-5.79, 5.45, 43.46], [-1.44, 4.05, 42.06], [-4.34, 1.24, 42.06], [-5.79, 2.64, 40.65], [-2.89, 5.45, 40.65], [-1.44, 1.24, 39.25], [-4.34, 4.05, 39.25], [-2.89, 2.64, 37.84], [-5.79, 5.45, 37.84], [-1.44, 4.05, 36.44], [-4.34, 1.24, 36.44], [-5.79, 2.65, 35.03], [-2.89, 5.45, 35.04], [-1.44, 1.24, 33.64], [-4.34, 4.06, 33.63], [-2.87, 2.66, 32.24], [-5.81, 5.44, 32.21], [-1.24, 3.82, 30.78], [-4.46, 1.39, 30.76], [-2.85, 5.39, 30.26]], "largest_force_eV_per_A": 0.071}, "notes_on_the_results": {"known_limit": "Our DFT code often warns that a k-mesh, which is shifted off Γ, lacks the crystal's symmetry. For 107 bulk crystals with that warning, the HSE06 gaps were within 0.1 eV of VASP's. Its effect on the slabs is untested. ", "warnings": ["AlGaAs₂'s bare levels, and so the dipole, are those of its partly filled plane, and may be far from a real surface's. So may the line-up, where the crystals hardly bond.", "Alone, the slab of AlGaAs₂ has rearranged, moving an atom of Ga by 1.2 Å, much as in the joined cell. Its bare levels are that slab's, and the work is measured against it."]}, "run_times": ["structure search with the learned potential PET-MAD and D3 (112 atoms): 246 s on 16 vCPUs (AMD EPYC).", "r²SCAN+rVV10 potentials and edges of a bulk crystal in our DFT code, 2 runs (4 to 10 atoms): 5 to 7 s each on 16 vCPUs (Intel Xeon).", "HSE06 band edges of a bulk crystal in our DFT code, 2 runs (4 to 10 atoms): 9 to 27 s each on 16 vCPUs (AMD EPYC, Intel Xeon).", "r²SCAN+rVV10 relaxation of a slab in our DFT code, 3 runs (32 to 112 atoms): 32 to 368 s each on 16 vCPUs (AMD EPYC, Intel Xeon).", "r²SCAN+rVV10 single point of a slab in our DFT code, 3 runs (32 to 112 atoms): 14 to 63 s each on 16 vCPUs (AMD EPYC)."]}